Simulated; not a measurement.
{"formula": "Ra2ReF8", "space_group": "C2/m", "property": "magnetic ground state among collinear orders", "method": {"name": "r²SCAN", "program": "dft", "known_error": "On insulators without a U in our tests, it told rightly whether a magnet has a net moment or is an antiferromagnet in 124 of 135, missed measured ordered moments by 0.4 μB on average, and gave an order to 9 of 22 that really have none."}, "notes": ["The moments are spins alone, and a site's is that within a sphere whose radius is about 0.4 of its atom's shortest bond. That holds only a third to three quarters of a 4d or 5d ion's spin.", "A label such as F1 counts that element's sites, in the structure's order.", "The values with spin–orbit coupling rest on a further run, with no atom moved and the spins started along c. All the others leave it out.", "Nearly all the compounds of Ra from which the hull is built are copies of like elements' compounds, so a missing competing phase is likelier than usual.", "With spin–orbit coupling a gap in r²SCAN is usually too narrow, so it needn't be nearer the real one than the gap without.", "The magnetic orders were compared without spin–orbit coupling, which is strong on Re, and can change which is lowest."], "caution": "Some of these results are doubtful; see the notes after them.", "values": {"magnetic_order": "ferromagnetic", "kind_of_order_is_decided_in_this_method": false, "net_moment_μB_per_formula_unit": 3.0, "magnetisation_T": 0.16, "site_moments_μB": {"Re": 1.46, "F1": 0.08, "F3": 0.06}, "with_spin_orbit": {"sizes_of_spin_moments_μB": {"Re": 1.43}, "net_spin_moment_μB_per_formula_unit": 2.94}, "without_it_on_the_same_k_points": {"sizes_of_spin_moments_μB": {"Re": 1.46}, "net_spin_moment_μB_per_formula_unit": 3.0}, "list_of_orders": [{"order": "spins opposed in all of the Re–Re pairs at 5.06 Å and half at 6.86 Å", "energy_meV_per_magnetic_atom": -0.3}, {"order": "spins opposed in all of the Re–Re pairs at 5.06 Å and all at 6.86 Å", "energy_meV_per_magnetic_atom": -0.3}, {"order": "spins opposed in all of the Re–Re pairs at 5.06 Å and none at 6.86 Å", "energy_meV_per_magnetic_atom": -0.2}, {"order": "spins opposed in none of the Re–Re pairs at 5.06 Å and all at 6.86 Å", "energy_meV_per_magnetic_atom": -0.1}, {"order": "parallel spins", "energy_meV_per_magnetic_atom": 0}]}, "structure": {"cell": {"a": 11.026, "b": 8.179, "c": 5.057, "beta": 109.12}, "sites": [["Ra", "4i", 0.3344, 0, 0.6408], ["Re", "2a", 0, 0, 0], ["F", "4i", 0.1106, 0, 0.7694], ["F", "4i", 0.4124, 0, 0.1945], ["F", "8j", 0.1156, 0.1663, 0.2363]], "relaxed_in": "r²SCAN", "starting_structure": "a guess, made by putting other elements into another crystal's structure, with its cell estimated from like compounds, by learned potentials and a fit to DFT's volumes"}, "ground_state": {"method": "r²SCAN", "program": "dft", "energy_above_hull_meV_per_atom": 53}, "notes_on_the_results": {"notes": ["By their coarse meshes of k-points, the list's energies can be several meV off.", "The lowest orders that were compared lie within 1 meV per magnetic atom of each other, so in this method the crystal would order only below about 10 K, if at all, unless other pairs of spins couple more strongly.", "The crystal's relaxation moved far from the starting structure.", "The magnetic order is undecided, since the lowest states are too close to rank with confidence. One of them has opposed spins and no net moment, and the values are for another.", "No state is clearly lower than this one, of those found from seven collinear starts. The list's distances and energies, per Re, are from rougher runs with fewer k-points, on the structure relaxed from parallel spins. With the full k-points, and relaxed only where that promised a gain, the best other state lies 0.3 meV per Re lower. That is so slight that parallel spins are shown by convention. The list leaves out further states, from 0.0 up.", "Without a U, the gap in r²SCAN of a compound with moments on an open d shell can be several times too narrow."]}}